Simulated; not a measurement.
{"property": "segregation of a dopant, solute or vacancy to a planar fault", "host": "Ag", "host_structure": "fcc", "fault": "top of the slip by 1/6[1 1 -2] on (1 1 1)", "guest": "Cu on a site of Ag", "series": ["Guests on sites of Ag at the top of the slip by 1/6[1 1 -2] on (1 1 1) in fcc Ag"], "definition": "A segregation energy is that of the cell with the guest at a site, less that with it at the reference, 10.7 Å from the fault's middle. A negative one means that the fault binds the guest. The crystal has slipped by 0.52 of the vector, where its energy is highest, so a negative one lowers the barrier to slip.", "method": "r²SCAN, with plane waves and PAW, in a fixed periodic cell of 108 sites, in which the faults lie 21 Å apart and the guest 10.1 Å from its images. The learned potential PET-MAD, which knows no charge, relaxed 15 starts, with the guest or its neighbours pushed off each site. r²SCAN relaxed every atom, from each ideal site, keeping each start's symmetry, with each atomic plane's centre held sideways. The plane waves faded out smoothly about a cutoff of 450 eV, with Gaussian smearing of 0.2 eV, and energies are taken to zero width. It was relaxed on 4×4×1 k-points, and its energy is on 6×6×2. The DFT code's search for lower electronic states ran on each final structure, on the coarser mesh, and included magnetic ones. PBEsol and RPBE repeated the main sites as single points on r²SCAN's structures, at 360 and 360 eV. The structures were scaled by 0.988 for PBEsol and 1.026 for RPBE, which brings the pure host to that functional's own volume. There is no spin–orbit coupling, and no vibration or temperature. Neighbours are listed out to 3.54 Å, or to 1.22 times the nearest one's distance if that is more.", "known_errors": "These segregation energies haven't been checked against measurements. Wider or longer cells, or denser k-meshes, moved the energies of ten substitutional solutes in nonmagnetic elemental metals by 0.005 eV (5%) on average, and at most by 0.02. Larger cells weren't tried in compounds. A search with three times the starts and no symmetry changed one of 13 cases drawn at random, none of them an interstitial, by over 0.01 eV. That was Ni in TiN, by 0.06, which can leave its site in several directions. A metal's expansion is an estimate, corrected by the finer mesh's stress and a guessed stiffness, and can differ by 0.05 Å from its relaxed structure's.", "segregation_energy_on_the_site_nearest_the_fault's_middle_eV": {"r2SCAN": 0.009, "PBEsol": 0.009, "RPBE": 0.008}, "agreement": "Every method is within 0.01 of zero.", "lowest_site_near_the_fault": {"height_ang": -5.96, "segregation_energy_eV": {"r2SCAN": 0.001, "PBEsol": 0.001, "RPBE": 0.001}}, "sites": [{"height_ang": -1.22, "segregation_energy_eV": {"r2SCAN": 0.009, "PBEsol": 0.009, "RPBE": 0.008}, "r2SCAN": {"without_the_guest": {"neighbours_ang": "2 Ag at 2.839, 9 Ag at 2.904, 1 Ag at 3.479, 1 Ag at 3.527", "bader_charge_e": 0.0}, "neighbours_ang": "2 Ag at 2.778, 3 Ag at 2.821, 4 Ag at 2.841, 2 Ag at 2.882, 1 Ag at 3.536", "move_off_the_site_ang": 0.05, "bader_charge_e": 0.11, "segregation_on_the_coarser_mesh_eV": 0.008}}, {"height_ang": -3.59, "segregation_energy_eV": {"r2SCAN": 0.002, "PBEsol": 0.001, "RPBE": 0.001}, "r2SCAN": {"without_the_guest": {"neighbours_ang": "12 Ag at 2.903", "bader_charge_e": 0.0}, "neighbours_ang": "6 Ag at 2.852, 6 Ag at 2.860", "move_off_the_site_ang": 0.0, "bader_charge_e": 0.12, "segregation_on_the_coarser_mesh_eV": 0.0}}, {"height_ang": -5.96, "segregation_energy_eV": {"r2SCAN": 0.001, "PBEsol": 0.001, "RPBE": 0.001}, "r2SCAN": {"without_the_guest": {"neighbours_ang": "12 Ag at 2.903", "bader_charge_e": 0.0}, "neighbours_ang": "6 Ag at 2.852, 6 Ag at 2.860", "move_off_the_site_ang": 0.0, "bader_charge_e": 0.12, "segregation_on_the_coarser_mesh_eV": 0.001}}, {"height_ang": -8.33, "segregation_energy_eV": {"r2SCAN": 0.0}, "r2SCAN": {"without_the_guest": {"neighbours_ang": "12 Ag at 2.903", "bader_charge_e": 0.0}, "neighbours_ang": "6 Ag at 2.852, 6 Ag at 2.860", "move_off_the_site_ang": 0.0, "bader_charge_e": 0.12, "segregation_on_the_coarser_mesh_eV": 0.001}}, {"height_ang": -10.7, "role": "the reference", "stands_at_eV": 0.0, "r2SCAN": {"without_the_guest": {"neighbours_ang": "12 Ag at 2.903", "bader_charge_e": 0.0}, "neighbours_ang": "6 Ag at 2.852, 6 Ag at 2.860", "move_off_the_site_ang": 0.0, "bader_charge_e": 0.12}}], "change_in_the_fault's_energy_for_each_percent_of_those_sites_mJ_per_m2": {"about": "It's an estimate for dilute guests spread at random, with no segregation. One part sums the energies on the 6 atomic planes of Ag nearest the fault, and is uncertain by about 0.7, from the reference alone. The other is from the fault's own stress, as each per cent changes the lattice by −0.102%, taken as alike along all axes.", "r2SCAN": -0.2, "its_parts": {"from_the_sites": 0.5, "from_the_lattice": -0.7}}, "relaxation_volume_at_the_reference_from_the_cell's_pressure_r2SCAN_ang3": -5.3, "clean_fault_r2SCAN": {"energy_mJ_per_m2": 103, "expansion_along_the_normal_ang": 0.07, "volume_for_each_site_ang3": 17.36}, "perfect_crystal_r2SCAN": {"space_group": "Fm-3m (225)", "unstrained_cell_to_which_the_indices_refer": {"a_ang": 4.105, "b_ang": 4.105, "c_ang": 4.105, "alpha": 90.0, "beta": 90.0, "gamma": 90.0}, "bulk_modulus_at_fixed_shape_and_sites_GPa": 103}, "structures_r2SCAN": {"about": "The atoms are those nearest the guest, in Å from it, with z along the fault's normal.", "cell_ang": [[8.708, -5.028, 0.0], [0.0, 10.055, 0.0], [0.755, 0.436, 21.407]], "at_a_height_of_-1.22_ang": ["Cu 0.000 0.000 0.000", "Ag 0.734 -1.208 2.391", "Ag -0.679 1.240 2.391", "Ag -1.432 -0.827 -2.283", "Ag 1.429 -0.827 -2.289", "Ag -0.002 1.651 -2.289", "Ag 1.413 2.461 0.063", "Ag 2.838 -0.007 0.063", "Ag -1.412 -2.466 0.061", "Ag -2.842 0.010 0.061", "Ag 1.435 -2.499 0.025", "Ag -1.447 2.492 0.025", "Ag -2.165 -1.250 2.501", "Ag 2.218 1.281 2.502", "Ag 2.909 1.679 -2.309", "Ag -0.005 -3.364 -2.326", "Ag -2.916 1.678 -2.326", "Ag -0.702 -3.755 2.484", "Ag -3.603 1.269 2.484", "Ag 3.657 -1.242 2.484", "Ag 0.753 3.788 2.484", "Ag -0.692 -0.400 4.829", "Ag 1.450 0.837 -4.677", "Ag -0.002 -1.676 -4.680", "Ag -1.452 0.836 -4.680", "Ag -4.344 -0.835 -2.306", "Ag -2.895 -3.345 -2.306", "Ag 2.196 -3.742 2.471", "Ag -2.142 3.773 2.471", "Ag 2.894 -3.355 -2.320"], "at_the_reference": ["Cu 0.000 0.000 0.000", "Ag 1.428 0.824 2.328", "Ag -1.428 -0.824 -2.328", "Ag 0.000 -1.649 2.328", "Ag 1.428 -0.824 -2.328", "Ag -1.428 0.824 2.328", "Ag 0.000 1.649 -2.328", "Ag 1.430 2.476 0.000", "Ag 2.860 0.000 0.000", "Ag -1.430 -2.476 0.000", "Ag 1.430 -2.476 0.000", "Ag -2.860 0.000 0.000", "Ag -1.430 2.476 0.000", "Ag 2.908 1.679 -2.367", "Ag -2.908 -1.679 2.367", "Ag 0.000 -3.357 -2.367", "Ag 2.908 -1.679 2.367", "Ag -2.908 1.679 -2.367", "Ag 0.000 3.357 2.367", "Ag 1.450 0.837 -4.726", "Ag -1.450 -0.837 4.726", "Ag 1.450 -0.837 4.726", "Ag 0.000 -1.674 -4.726", "Ag 0.000 1.674 4.726", "Ag -1.450 0.837 -4.726", "Ag 2.895 3.347 2.362", "Ag -4.347 -0.834 -2.362", "Ag 4.347 0.834 2.362", "Ag -2.895 -3.347 -2.362", "Ag 1.451 -4.181 2.362"]}, "run_times": ["r²SCAN relaxation of the perfect crystal, in the DFT code (1 atoms): 11 s on 8 vCPUs (AMD EPYC).", "r²SCAN single points of the perfect crystal, in the DFT code (9 atoms): 43 s on 8 vCPUs (AMD EPYC).", "r²SCAN relaxations and single points along a slip, in the DFT code, 2 runs (9 atoms): 97 to 761 s each on 16 vCPUs (AMD EPYC).", "a search of a guest's sites and forms on the learned potential PET-MAD (108 atoms): 58 s on 16 vCPUs (AMD EPYC).", "r²SCAN runs of the wide cell without a guest, in the DFT code, 2 runs (108 atoms): 130 to 490 s each on 16 vCPUs (AMD EPYC, AMD EPYC 9755).", "r²SCAN relaxation and single point of a guest at one site, in the DFT code, 5 runs (108 atoms): 1,725 to 6,208 s each on 16 vCPUs (AMD EPYC, AMD EPYC 9755, Intel Xeon, Intel Xeon Platinum 8375C).", "PBEsol search for the perfect crystal's volume, in the DFT code (1 atoms): 5 s on 8 vCPUs (AMD EPYC).", "PBEsol single points on r²SCAN's structures, in the DFT code, 4 runs (108 atoms): 288 to 819 s each on 16 vCPUs (AMD EPYC, Intel Xeon).", "RPBE search for the perfect crystal's volume, in the DFT code (1 atoms): 6 s on 8 vCPUs (AMD EPYC).", "RPBE single points on r²SCAN's structures, in the DFT code, 4 runs (108 atoms): 483 to 930 s each on 16 vCPUs (AMD EPYC, AMD EPYC 9755, Intel Xeon)."]}